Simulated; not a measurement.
{"title": "I dissolved in CuAl₂, between its sites and at its vacancies", "series": ["I in intermetallic compounds, at vacancies", "I in intermetallic compounds, between the sites", "Light impurities in CuAl₂, at Al vacancies", "Light impurities in CuAl₂, at Cu vacancies", "Light impurities in CuAl₂, between the sites"], "method": "Plane-wave PAW DFT in VASP 6.6.1, in a neutral periodic cell of the ideal crystal, of fixed size, with no spin–orbit coupling. The supercells have no spin, though PBEsol tested the guest's main structures for a moment. The learned potentials PET-MAD-S 1.6 and PET-OMat-S 1.0 proposed structures and shaped the optimiser's steps, and give none of the values. r²SCAN relaxed them with quicker settings: a coarse 2×2×2 k-mesh, a smearing of 0.2 eV, a cutoff of 400 eV, and softer PAW datasets, some with fewer semicore shells. Those also gave the guest's force constants, by central differences with the host held still. Its final energies are single points at 500 eV, with the recommended or harder datasets, on a 5×5×5 mesh in the coarse mesh's density (Harris's energy), extrapolated from a smearing of 0.1 eV to none. For those each structure was given any symmetry that it had within 0.1 Å, and stretched to those datasets' lattice, which was relaxed at 800 eV. r²SCAN+rVV10, PBEsol and RPBE gave single points at those structures on the coarse mesh, stretched to each one's own lattice (for r²SCAN+rVV10 only to first order, by the pressure), and take r²SCAN's correction for the mesh and its force constants. Each relaxed its own gases and elements.", "search": "Each potential relaxed the guest from starts all over the crystal and within 2.8 Å of each vacancy, and shook the lowest forms. Forms with a neighbour of another element in the vacancy, and the guest at that neighbour's site, were also sought. r²SCAN screened the unlike low ones by single points, and relaxed the likeliest. A lower form can be missed, and the guest meets no other defect or guest. Twenty random cases were searched again, harder and from another seed but with the same potentials. They gave no lower interstitial, and one trap that was 0.04 eV lower. ", "definitions": "A solution energy is that of putting one guest atom in the crystal, in the lowest form found, and is positive where that costs energy. It's static unless it has the zero-point energies, of the guest and the gas alone. At a vacancy the guest may take the empty site or lie beside it, and the removed atom joins its own pure element (face-centred cubic Al; face-centred cubic Cu), so those energies are lower in a crystal that is poor in that element, and the sites are not for one equilibrium. A binding energy is that gained when an interstitial guest meets a vacancy that is already there. A solubility is the guests per host atom in equilibrium with 1 bar of each named gas, for an ideal gas and guests that don't meet. Above about −2 it only says how far the guest's activity must fall for the solution to be dilute, and any compound that the guest forms with the host would cap it. Values at a temperature count the guest's own harmonic vibrations and its equivalent places, but not the host's vibrations, expansion, melting or changes of phase, which can be worth a decade or two. A relaxation volume is the defect's swelling of the crystal at a fixed shape: the rise in the cell's pressure times its volume, over the bulk modulus for an even scaling of the perfect crystal. A free crystal's can differ much where the crystal is anisotropic or its atoms shift under pressure, and a small one even in sign. The strain energy is roughly what the even swelling would release, and hasn't been taken off.", "known_errors": "We found no sound measurement for this sort of guest and host, so these values are unchecked. In tests, a still finer mesh moved solution and binding energies by up to 0.07 eV (6%) in eight cases, harder datasets at 600 eV by up to 0.04 eV (1%) in six, and a self-consistent density moved five solution energies by up to 0.03 eV (1%). Seventeen metals' vacancies were within 3% of a second program's. The fine mesh's own correction can be 0.6 eV (20 to 60%), so the other methods, which borrow it, aren't wholly independent. The cell's size wasn't tested. Relaxation volumes come from the coarse mesh, and were up to 12% off for five interstitials, and probably about 20% for copper's vacancy, though one doubtful test gave 50%.", "doubts": ["Some of these results are doubtful; see the notes after them."], "host": {"name": "CuAl₂", "structure": "the θ phase", "space_group": "I4/mcm (140)", "r²SCAN lattice constants, Å": [5.994, 5.994, 4.793], "r²SCAN bulk modulus, under a uniform stretch with no relaxation, GPa": 113, "supercell": "96 sites, about 12 Å or more from their images", "formation energy, eV per atom": {"r²SCAN": -0.16, "r²SCAN+rVV10": -0.15, "PBEsol": -0.17, "RPBE": -0.15}, "r²SCAN mean Bader charges, e": {"Cu": -2.06, "Al": 1.03}}, "forms": {"as an interstitial": {"solution energy, eV": {"from I₂ gas": {"static": {"r²SCAN": 4.58, "r²SCAN+rVV10": 4.43, "PBEsol": 3.92, "RPBE": 3.99}, "with zero-point energies": {"r²SCAN": 4.6, "r²SCAN+rVV10": 4.45, "PBEsol": 3.93, "RPBE": 4.0}}, "from HI, leaving H₂": {"static": {"r²SCAN": 4.66, "r²SCAN+rVV10": 4.49, "PBEsol": 4.01, "RPBE": 4.03}, "with zero-point energies": {"r²SCAN": 4.68, "r²SCAN+rVV10": 4.51, "PBEsol": 4.02, "RPBE": 4.04}}}, "agreement": "r²SCAN, r²SCAN+rVV10, PBEsol and RPBE put the static solution energy from I₂ gas from 3.92 to 4.58 eV, a spread of 14% of r²SCAN's value.", "log₁₀ of the solubility in this form": {"under I₂": {"100 °C": {"r²SCAN": -67.0, "r²SCAN+rVV10": -64.7, "PBEsol": -57.6, "RPBE": -58.5}, "400 °C": {"r²SCAN": -39.0, "r²SCAN+rVV10": -37.7, "PBEsol": -33.8, "RPBE": -34.3}, "800 °C": {"r²SCAN": -26.0, "r²SCAN+rVV10": -25.2, "PBEsol": -22.7, "RPBE": -23.0}}, "under HI and H₂": {"100 °C": {"r²SCAN": -68.7, "r²SCAN+rVV10": -66.2, "PBEsol": -59.4, "RPBE": -59.7}, "400 °C": {"r²SCAN": -40.2, "r²SCAN+rVV10": -38.8, "PBEsol": -35.0, "RPBE": -35.2}, "800 °C": {"r²SCAN": -26.9, "r²SCAN+rVV10": -26.0, "PBEsol": -23.6, "RPBE": -23.7}}}, "r²SCAN's lowest form": {"form": "The guest lies 1.81 Å from the nearest site, which is one of Al. Sites with no atom of their own within 0.7 Å: Al (1.8 Å from the guest), Al (1.8 Å from the guest), Al (1.8 Å from the guest), Al (1.8 Å from the guest). An atom of Al (2.6 Å from the guest) lies off the sites, or shares one. An atom of Al (2.6 Å from the guest) lies off the sites, or shares one. An atom of Al (2.6 Å from the guest) lies off the sites, or shares one. An atom of Al (2.6 Å from the guest) lies off the sites, or shares one.", "guest's nearest atoms' distances, Å": {"Al": [2.56, 2.56, 2.56, 2.56, 3.32, 3.32, 3.32, 3.32], "Cu": [3.13, 3.13, 3.13, 3.13]}, "guest's Bader charge, e": -1.18, "guest's Bader volume, Å³": 28.1, "quanta of the guest's vibrations, meV": [17, 19, 19], "relaxation volume, Å³": 45.2, "strain energy of the fixed cell, eV": 0.52, "atoms around the guest (x y z from it, Å)": "Al 1.54 -1.54 1.35; Al -1.54 1.54 1.35; Al -1.54 -1.54 -1.35; Al 1.54 1.54 -1.35; Cu 3.13 0.00 0.00; Cu -3.13 0.00 0.00; Cu 0.00 3.13 0.00; Cu 0.00 -3.13 0.00; Al 2.16 2.16 1.32; Al -2.16 -2.16 1.32; Al 2.16 -2.16 -1.32; Al -2.16 2.16 -1.32"}, "other low forms": [{"static energy over that form, eV": {"r²SCAN": 0.04, "r²SCAN+rVV10": 0.02, "PBEsol": -0.11, "RPBE": -0.11}, "in r²SCAN": {"form": "The guest is on a site of Al, 0.18 Å from its centre. Sites with no atom of their own within 0.7 Å: Al (2.9 Å from the guest), Al (2.9 Å from the guest). An atom of Al (3.2 Å from the guest) lies off the sites, or shares one. An atom of Al (3.3 Å from the guest) lies off the sites, or shares one. An atom of Al (3.3 Å from the guest) lies off the sites, or shares one.", "guest's nearest atoms' distances, Å": {"Cu": [2.71, 2.71, 2.73, 2.73], "Al": [2.98, 3.05, 3.14, 3.2, 3.2, 3.24, 3.33, 3.33, 3.34, 3.34, 3.41, 3.41]}, "guest's Bader charge, e": -0.54, "guest's Bader volume, Å³": 25.8, "quanta of the guest's vibrations, meV": [11, 13, 13], "relaxation volume, Å³": 42.6, "strain energy of the fixed cell, eV": 0.46, "atoms around the guest (x y z from it, Å)": "Cu 2.21 -0.87 -1.31; Cu -0.87 2.21 -1.31; Cu 2.35 -0.85 1.09; Cu -0.85 2.35 1.09; Al -2.10 -2.10 -0.21; Al 1.32 1.32 2.42; Al 1.26 1.26 -2.58; Al -1.86 0.07 -2.60; Al 0.07 -1.86 -2.60; Al -1.52 -1.52 2.42; Al 1.30 -3.05 -0.28; Al -3.05 1.30 -0.28; Al 0.79 -2.32 2.27; Al -2.32 0.79 2.27; Al 1.23 3.18 -0.09; Al 3.18 1.23 -0.09"}}]}, "at the Al vacancy": {"lone vacancy's formation energy, eV": {"r²SCAN": 1.35, "r²SCAN+rVV10": 1.43, "PBEsol": 1.52, "RPBE": 1.31}, "solution energy, with the making of the vacancy, eV": {"from I₂ gas": {"static": {"r²SCAN": 2.78, "r²SCAN+rVV10": 2.55, "PBEsol": 2.02, "RPBE": 2.51}, "with zero-point energies": {"r²SCAN": 2.8, "r²SCAN+rVV10": 2.56, "PBEsol": 2.04, "RPBE": 2.52}}, "from HI, leaving H₂": {"static": {"r²SCAN": 2.86, "r²SCAN+rVV10": 2.61, "PBEsol": 2.11, "RPBE": 2.55}, "with zero-point energies": {"r²SCAN": 2.87, "r²SCAN+rVV10": 2.63, "PBEsol": 2.12, "RPBE": 2.56}}}, "binding energy, eV": {"static": {"r²SCAN": 3.15, "r²SCAN+rVV10": 3.3, "PBEsol": 3.42, "RPBE": 2.79}, "with zero-point energies": {"r²SCAN": 3.16, "r²SCAN+rVV10": 3.31, "PBEsol": 3.41, "RPBE": 2.79}}, "agreement": "r²SCAN, r²SCAN+rVV10, PBEsol and RPBE put the static binding energy from 2.79 to 3.42 eV, a spread of 20% of r²SCAN's value.", "log₁₀ of the vacancies per host atom that would trap half of the guests": {"100 °C": {"r²SCAN": -42.8, "r²SCAN+rVV10": -44.6, "PBEsol": -45.9, "RPBE": -37.4}, "400 °C": {"r²SCAN": -23.6, "r²SCAN+rVV10": -24.6, "PBEsol": -25.3, "RPBE": -20.6}, "800 °C": {"r²SCAN": -14.7, "r²SCAN+rVV10": -15.4, "PBEsol": -15.8, "RPBE": -12.9}}, "in r²SCAN": {"form": "The guest is on a site of Al, 0.15 Å from its centre.", "guest's nearest atoms' distances, Å": {"Cu": [2.68, 2.68, 2.68, 2.68], "Al": [2.85, 3.12, 3.12, 3.13, 3.13, 3.13, 3.13, 3.25, 3.25, 3.4, 3.4]}, "guest's Bader charge, e": -0.63, "guest's Bader volume, Å³": 25.4, "quanta of the guest's vibrations, meV": [11, 14, 15], "relaxation volume, Å³": 16.6, "strain energy of the fixed cell, eV": 0.07, "atoms around the guest (x y z from it, Å)": "Cu -0.89 -2.22 1.22; Cu 2.22 0.89 1.22; Cu 2.22 0.89 -1.22; Cu -0.89 -2.22 -1.22; Al -2.02 2.02 0.00; Al 1.29 -1.29 2.53; Al 1.29 -1.29 -2.53; Al -1.85 -0.10 2.52; Al 0.10 1.85 2.52; Al -1.85 -0.10 -2.52; Al 0.10 1.85 -2.52; Al 1.26 3.00 0.00; Al -3.00 -1.26 0.00; Al 1.24 -3.16 0.00; Al 3.16 -1.24 0.00"}}, "at the Cu vacancy": {"lone vacancy's formation energy, eV": {"r²SCAN": 1.16, "r²SCAN+rVV10": 1.17, "PBEsol": 1.15, "RPBE": 1.02}, "solution energy, with the making of the vacancy, eV": {"from I₂ gas": {"static": {"r²SCAN": 3.6, "r²SCAN+rVV10": 3.37, "PBEsol": 2.82, "RPBE": 3.15}, "with zero-point energies": {"r²SCAN": 3.61, "r²SCAN+rVV10": 3.39, "PBEsol": 2.84, "RPBE": 3.16}}, "from HI, leaving H₂": {"static": {"r²SCAN": 3.68, "r²SCAN+rVV10": 3.44, "PBEsol": 2.91, "RPBE": 3.19}, "with zero-point energies": {"r²SCAN": 3.69, "r²SCAN+rVV10": 3.45, "PBEsol": 2.92, "RPBE": 3.2}}}, "binding energy, eV": {"static": {"r²SCAN": 2.14, "r²SCAN+rVV10": 2.22, "PBEsol": 2.25, "RPBE": 1.86}, "with zero-point energies": {"r²SCAN": 2.15, "r²SCAN+rVV10": 2.23, "PBEsol": 2.25, "RPBE": 1.85}}, "agreement": "r²SCAN, r²SCAN+rVV10, PBEsol and RPBE put the static binding energy from 1.86 to 2.25 eV, a spread of 18% of r²SCAN's value.", "log₁₀ of the vacancies per host atom that would trap half of the guests": {"100 °C": {"r²SCAN": -30.1, "r²SCAN+rVV10": -30.9, "PBEsol": -31.1, "RPBE": -25.8}, "400 °C": {"r²SCAN": -17.0, "r²SCAN+rVV10": -17.4, "PBEsol": -17.6, "RPBE": -14.6}, "800 °C": {"r²SCAN": -10.9, "r²SCAN+rVV10": -11.2, "PBEsol": -11.3, "RPBE": -9.4}}, "in r²SCAN": {"form": "The guest is on a site of Al, 0.23 Å from its centre. An atom of Al (2.8 Å from the guest) stands on a site of Cu.", "guest's nearest atoms' distances, Å": {"Cu": [2.62, 2.66, 2.8], "Al": [2.79, 2.86, 3.04, 3.1, 3.12, 3.13, 3.17, 3.22, 3.25, 3.38]}, "guest's Bader charge, e": -0.76, "guest's Bader volume, Å³": 26.2, "quanta of the guest's vibrations, meV": [11, 13, 16], "relaxation volume, Å³": 25.3, "strain energy of the fixed cell, eV": 0.16, "atoms around the guest (x y z from it, Å)": "Cu 2.21 -0.79 1.16; Cu 2.19 -0.78 -1.29; Al -0.94 2.31 -1.27; Cu -0.95 2.38 1.14; Al -2.10 -1.94 -0.06; Al 0.05 -1.76 2.48; Al 1.24 1.42 2.46; Al -1.92 0.21 2.45; Al 0.07 -1.77 -2.58; Al 1.22 -2.92 -0.06; Al -1.91 0.12 -2.59; Al 1.33 1.39 -2.62; Al -3.11 1.32 -0.01; Al 3.15 1.31 -0.06"}}}, "notes_on_the_results": {"doubts": ["The fixed cell holds 0.52 eV of strain with the lowest interstitial, and in a larger one its energy would probably be lower by half of that or more."]}, "run_times": ["a perfect crystal, relaxed in r²SCAN in VASP, 4 runs (1 to 6 atoms): 50 to 1,471 s each on 32 vCPUs (AMD EPYC, Intel Xeon).", "a perfect crystal, relaxed in PBEsol in VASP, 3 runs (1 to 6 atoms): 27 to 657 s each on 32 vCPUs (AMD EPYC).", "a perfect crystal, relaxed in RPBE in VASP, 3 runs (1 to 6 atoms): 27 to 984 s each on 32 vCPUs (AMD EPYC, Intel Xeon).", "a perfect crystal, relaxed in r²SCAN+rVV10 in VASP, 3 runs (1 to 6 atoms): 52 to 1,586 s each on 32 vCPUs (AMD EPYC, Intel Xeon).", "a reference gas, relaxed in r²SCAN in VASP, with its vibrations, 3 runs (2 atoms): 191 to 381 s each on 16 vCPUs (AMD EPYC, Intel Xeon).", "a reference gas, relaxed in PBEsol in VASP, with its vibrations, 3 runs (2 atoms): 65 to 195 s each on 16 vCPUs (AMD EPYC).", "a reference gas, relaxed in RPBE in VASP, with its vibrations, 3 runs (2 atoms): 65 to 102 s each on 16 vCPUs (AMD EPYC).", "a reference gas, relaxed in r²SCAN+rVV10 in VASP, with its vibrations, 3 runs (2 atoms): 435 to 550 s each on 16 vCPUs (AMD EPYC, Intel Xeon).", "single points in r²SCAN and r²SCAN+rVV10 in VASP, with Bader charges by critic2, and r²SCAN's levels on the fine mesh, 10 runs (95 to 97 atoms): 1,627 to 4,384 s each on 32 vCPUs (AMD EPYC, Intel Xeon).", "a PBEsol single point in VASP, on the coarse mesh, 10 runs (95 to 97 atoms): 329 to 592 s each on 16 vCPUs (AMD EPYC, Intel Xeon).", "a RPBE single point in VASP, on the coarse mesh, 10 runs (95 to 97 atoms): 476 to 1,447 s each on 16 vCPUs (AMD EPYC, Intel Xeon).", "a search for forms and paths with the learned potential PET-MAD-S 1.6, which only proposes structures (97 atoms): 1,197 s on 8 vCPUs (AMD EPYC).", "a search for forms and paths with the learned potential PET-OMat-S 1.0, which only proposes structures (97 atoms): 627 s on 8 vCPUs (AMD EPYC).", "the choice of the next runs, with any further paths from the learned potential PET-MAD-S 1.6, 7 runs: 3 to 523 s each on 4 vCPUs (AMD EPYC, Intel Xeon).", "a r²SCAN single point in VASP, to screen a proposed structure, 68 runs (95 to 97 atoms): 266 to 2,178 s each on 16 vCPUs (AMD EPYC, Intel Xeon).", "a r²SCAN relaxation in VASP, with the guest's force constants, 6 runs (96 to 97 atoms): 1,089 to 2,083 s each on 32 vCPUs (AMD EPYC, Intel Xeon).", "a r²SCAN search for a saddle in VASP, with the guest's force constants and a descent to its ends, 3 runs (97 atoms): 4,118 to 4,705 s each on 32 vCPUs (AMD EPYC, Intel Xeon).", "PBEsol single points in VASP, with and without spin, 4 runs (96 to 97 atoms): 855 to 1,062 s each on 16 vCPUs (AMD EPYC, Intel Xeon).", "a search for single sites' forms with the learned potential PET-MAD-S 1.6, which only proposes structures, 2 runs (95 atoms): 163 to 310 s each on 4 vCPUs (AMD EPYC).", "a search for single sites' forms with the learned potential PET-OMat-S 1.0, which only proposes structures, 2 runs (95 atoms): 153 to 224 s each on 4 vCPUs (AMD EPYC).", "a r²SCAN relaxation in VASP, 2 runs (95 atoms): 719 to 794 s each on 32 vCPUs (AMD EPYC, Intel Xeon).", "a search for the guest's forms at a vacancy with the learned potential PET-MAD-S 1.6, which only proposes structures, 4 runs (96 atoms): 156 to 338 s each on 8 vCPUs (AMD EPYC, Intel Xeon).", "a search for the guest's forms at a vacancy with the learned potential PET-OMat-S 1.0, which only proposes structures, 2 runs (96 atoms): 143 to 192 s each on 8 vCPUs (AMD EPYC)."]}